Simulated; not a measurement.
{"formula": "MnAl4", "space_group": "Cm", "property": "plasma frequency and Fermi velocity", "method": {"name": "r²SCAN", "program": "The DFT code and BoltzTraP2 26.3.1", "known_error": "In our tests on 28 metals, its plasma frequencies missed the measured ones by 13% in the median and were mostly too high, most of all in the magnets Fe and FeSn, at 1.7 and 2.6 times the measured."}, "notes": ["BoltzTraP2 interpolated the bands from 1990 irreducible k-points. The sums over the Fermi surface are at 300 K, without spin–orbit coupling. The plasma frequency is Drude's, unscreened. All electrons are taken to have one mean free path λ, which isn't calculated. Correlations that make electrons heavier are left out.", "These are the figures of the magnetic order that is given, and can change much with that order.", "The remaining notes are on the crystal's structure and ground state.", "r²SCAN can give a metal moments that are too large, or that the real one lacks, and can choose the wrong order."], "caution": "The crystal's structure or ground state is in some doubt; see the notes after the results.", "structure": {"cell": {"a": 5.106, "b": 17.383, "c": 5.033, "beta": 99.64}, "sites": [["Mn", "2a", 0, 0, 0], ["Mn", "4b", 0.1422, 0.3621, 0.6545], ["Al", "2a", 0.4908, 0, 0.8433], ["Al", "2a", 0.8354, 0, 0.4806], ["Al", "4b", 0.1512, 0.118, 0.7731], ["Al", "4b", 0.2689, 0.2295, 0.3972], ["Al", "4b", 0.3063, 0.3743, 0.1727], ["Al", "4b", 0.3267, 0.0754, 0.3053], ["Al", "4b", 0.4525, 0.2466, 0.9119]], "relaxed_in": "r²SCAN", "starting_structure": "a guess, made by putting other elements into another crystal's structure, and relaxing or resizing it with learned potentials"}, "values": {"plasma_frequency_eV": 1.57, "rms_fermi_velocity_1e5_m_per_s": 2.36, "resistivity_times_mean_free_path_1e-16_ohm_m2": 50.6, "lowest_plasma_frequency_eV": 1.4, "highest_plasma_frequency_eV": 1.85, "resistivity_times_mean_free_path_along_best_axis_1e-16_ohm_m2": 37.2, "resistivity_times_mean_free_path_along_worst_axis_1e-16_ohm_m2": 62.9}, "ground_state": {"method": "r²SCAN", "program": "dft", "energy_above_hull_meV_per_atom": 28, "magnetic_order": "antiferromagnetic"}, "notes_on_the_results": {"notes": ["The plasma frequency is 1.85 eV at 6° from a, 1.40 at 6° from the normal to the ab plane and 1.40 along b, with a root mean square of 1.57.", "The resistivity times λ is 37.2 × 10⁻¹⁶ Ω m² at 7° from a, 60.4 at 7° from the normal to the ab plane and 62.9 along b, with a harmonic mean of 50.6.", "The remaining notes are on the crystal's structure and ground state.", "In its magnetic order, a distortion shifts atoms by up to 0.01 Å, which is averaged out in the structure that is given."]}, "run_times": {"this_property": ["r²SCAN single point with band energies, 12 runs (30 atoms, 240 k-points, spin-polarised): from 1.7 min (bands at 86 k-points) to 6.0 min (bands at 325 k-points) on 16 vCPUs, summing to 37 min.", "BoltzTraP2, band interpolation and Boltzmann transport, 4 runs (30 atoms, 18 bands): from 3 s (86 irreducible k-points) to 18 s (1,990 irreducible k-points) on 4 vCPUs (Intel Xeon), summing to 31 s.", "Together these used 9.9 vCPU-hours."]}}